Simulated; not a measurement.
{"series": "Wet etching by OH⁻, with no further water molecules: MH–H with two M′H₃ groups", "what_changes": "the elements M and M′", "about": "These values are gathered from the members' own records, and the series may have further members that aren't given here. A pair of members is compared in the methods that have both. The methods disagree on it if two put it in opposite orders, each by more than any stated margin, and it's otherwise too close to tell if one is within that margin. Signs are counted likewise. A percentage is null where the mean size is within the margin. Agreement between methods doesn't show that they're right.", "quantities": [{"quantity": "the free-energy barrier at 25 °C, in kJ/mol, as the largest rise from the separate reactants, their complex or an intermediate", "methods_and_checks": ["Each cluster is a free molecule, whose name gives the bond that breaks after a dash, or as atoms 1 and 2 of its SMILES, and one step's rate isn't a film's etch rate. The functionals' values are def2-TZVPD single points by PySCF 2.15.1, in SMD water unless another continuum is named, on B3LYP-D4's structures, which a learned potential proposed, and with B3LYP-D4's vibrations. Any CCSD(T) is Psi4 1.11's DLPNO, with MP2's correction to the basis limit and ωB97M-V's solvation. The separate reactants are the cluster alone, and the etchant with its waters, each at 1 mol/L but for water, which is pure. Every method's barrier is along the path whose top is the lowest found by ωB97M-V, though it may start from a minimum beside that path, and every method's highest free energy is on that same path, which needn't be the lowest by the other methods. These calculations missed their check against measurements. ωB97M-V's barriers are 13 kJ/mol (17%) off on average for molecules in water, and order 49 of 53 clearly different pairs rightly, but its differences are about as far off as the measured ones are large. Against films' etch rates it's 27 kJ/mol (30%) off for Si, Ge and their compounds, and 44 (54%) too low for metals' oxides. It orders only 24 of 35 clear pairs of films rightly, and wrongly makes nitride faster than silica in dilute HF, and Ge slower than Si in H₂O₂.", "The continuum alone hydrates a small ion too weakly, so with few waters the separate reactants lie too high, by tens of kJ/mol where there are none, and the levels above them are too low. The barrier can still be much higher, with so little water to carry a proton or hydrate the group that leaves.", "Water's own path also runs in such a bath, so a barrier above water's doesn't mean that this etchant slows the step."], "members": [{"member": "SiH(SiH₃)₂–H", "note": "Associative.", "ωB97M-V": 40.6, "PBE0-D3(BJ)": 40.3, "r²SCAN-D4": 37.7, "LC-ωPBE-D3(BJ)": 32.9, "CCSD(T)": 40.6, "ωB97M-V in C-PCM": 38.6}, {"member": "GeH(GeH₃)₂–H", "note": "Direct. Its record lists a doubt.", "ωB97M-V": 79.9, "PBE0-D3(BJ)": 82.9, "r²SCAN-D4": 77.3, "LC-ωPBE-D3(BJ)": 85.7, "CCSD(T)": 89.6, "ωB97M-V in C-PCM": 46.6}], "agreement": {"margin": 4.0, "all methods": {"on_each_member's_sign": {"agree": 2, "disagree": 0}, "on_each_pair's_order": {"agree": 1, "disagree": 0}}, "PBE0-D3(BJ) against ωB97M-V": {"on_each_member's_sign": {"agree": 2, "disagree": 0}, "on_each_pair's_order": {"agree": 1, "disagree": 0}, "mean_difference": 1.35, "mean_absolute_difference_as_percent_of_the_mean_size": 2.7, "mean_absolute_difference_in_changes_between_members_as_percent_of_their_mean_size": 8.4}, "r²SCAN-D4 against ωB97M-V": {"on_each_member's_sign": {"agree": 2, "disagree": 0}, "on_each_pair's_order": {"agree": 1, "disagree": 0}, "mean_difference": -2.75, "mean_absolute_difference_as_percent_of_the_mean_size": 4.6, "mean_absolute_difference_in_changes_between_members_as_percent_of_their_mean_size": 0.8}, "LC-ωPBE-D3(BJ) against ωB97M-V": {"on_each_member's_sign": {"agree": 2, "disagree": 0}, "on_each_pair's_order": {"agree": 1, "disagree": 0}, "mean_difference": -0.95, "mean_absolute_difference_as_percent_of_the_mean_size": 11.2, "mean_absolute_difference_in_changes_between_members_as_percent_of_their_mean_size": 34.4}, "CCSD(T) against ωB97M-V": {"on_each_member's_sign": {"agree": 2, "disagree": 0}, "on_each_pair's_order": {"agree": 1, "disagree": 0}, "mean_difference": 4.85, "mean_absolute_difference_as_percent_of_the_mean_size": 8.0, "mean_absolute_difference_in_changes_between_members_as_percent_of_their_mean_size": 24.7}, "ωB97M-V in C-PCM against ωB97M-V": {"on_each_member's_sign": {"agree": 2, "disagree": 0}, "on_each_pair's_order": {"agree": 1, "disagree": 0}, "mean_difference": -17.7, "mean_absolute_difference_as_percent_of_the_mean_size": 29.3, "mean_absolute_difference_in_changes_between_members_as_percent_of_their_mean_size": 79.6}}}, {"quantity": "the path's highest free energy above the separate reactants at 25 °C, in kJ/mol", "methods_and_checks": ["Each cluster is a free molecule, whose name gives the bond that breaks after a dash, or as atoms 1 and 2 of its SMILES, and one step's rate isn't a film's etch rate. The functionals' values are def2-TZVPD single points by PySCF 2.15.1, in SMD water unless another continuum is named, on B3LYP-D4's structures, which a learned potential proposed, and with B3LYP-D4's vibrations. Any CCSD(T) is Psi4 1.11's DLPNO, with MP2's correction to the basis limit and ωB97M-V's solvation. The separate reactants are the cluster alone, and the etchant with its waters, each at 1 mol/L but for water, which is pure. Every method's barrier is along the path whose top is the lowest found by ωB97M-V, though it may start from a minimum beside that path, and every method's highest free energy is on that same path, which needn't be the lowest by the other methods. These calculations missed their check against measurements. ωB97M-V's barriers are 13 kJ/mol (17%) off on average for molecules in water, and order 49 of 53 clearly different pairs rightly, but its differences are about as far off as the measured ones are large. Against films' etch rates it's 27 kJ/mol (30%) off for Si, Ge and their compounds, and 44 (54%) too low for metals' oxides. It orders only 24 of 35 clear pairs of films rightly, and wrongly makes nitride faster than silica in dilute HF, and Ge slower than Si in H₂O₂.", "The continuum alone hydrates a small ion too weakly, so with few waters the separate reactants lie too high, by tens of kJ/mol where there are none, and the levels above them are too low. The barrier can still be much higher, with so little water to carry a proton or hydrate the group that leaves.", "Water's own path also runs in such a bath, so a barrier above water's doesn't mean that this etchant slows the step."], "members": [{"member": "SiH(SiH₃)₂–H", "ωB97M-V": 27.0, "PBE0-D3(BJ)": 31.0, "r²SCAN-D4": 24.7, "LC-ωPBE-D3(BJ)": 32.2, "CCSD(T)": 30.1, "ωB97M-V in C-PCM": 22.1}, {"member": "GeH(GeH₃)₂–H", "ωB97M-V": 79.9, "PBE0-D3(BJ)": 82.9, "r²SCAN-D4": 77.3, "LC-ωPBE-D3(BJ)": 85.7, "CCSD(T)": 89.6, "ωB97M-V in C-PCM": 46.6}], "agreement": {"margin": 4.0, "all methods": {"on_each_member's_sign": {"agree": 2, "disagree": 0}, "on_each_pair's_order": {"agree": 1, "disagree": 0}}, "PBE0-D3(BJ) against ωB97M-V": {"on_each_member's_sign": {"agree": 2, "disagree": 0}, "on_each_pair's_order": {"agree": 1, "disagree": 0}, "mean_difference": 3.5, "mean_absolute_difference_as_percent_of_the_mean_size": 6.5, "mean_absolute_difference_in_changes_between_members_as_percent_of_their_mean_size": 1.9}, "r²SCAN-D4 against ωB97M-V": {"on_each_member's_sign": {"agree": 2, "disagree": 0}, "on_each_pair's_order": {"agree": 1, "disagree": 0}, "mean_difference": -2.45, "mean_absolute_difference_as_percent_of_the_mean_size": 4.6, "mean_absolute_difference_in_changes_between_members_as_percent_of_their_mean_size": 0.6}, "LC-ωPBE-D3(BJ) against ωB97M-V": {"on_each_member's_sign": {"agree": 2, "disagree": 0}, "on_each_pair's_order": {"agree": 1, "disagree": 0}, "mean_difference": 5.5, "mean_absolute_difference_as_percent_of_the_mean_size": 10.3, "mean_absolute_difference_in_changes_between_members_as_percent_of_their_mean_size": 1.1}, "CCSD(T) against ωB97M-V": {"on_each_member's_sign": {"agree": 2, "disagree": 0}, "on_each_pair's_order": {"agree": 1, "disagree": 0}, "mean_difference": 6.4, "mean_absolute_difference_as_percent_of_the_mean_size": 12.0, "mean_absolute_difference_in_changes_between_members_as_percent_of_their_mean_size": 12.5}, "ωB97M-V in C-PCM against ωB97M-V": {"on_each_member's_sign": {"agree": 2, "disagree": 0}, "on_each_pair's_order": {"agree": 1, "disagree": 0}, "mean_difference": -19.1, "mean_absolute_difference_as_percent_of_the_mean_size": 35.7, "mean_absolute_difference_in_changes_between_members_as_percent_of_their_mean_size": 53.7}}}]}